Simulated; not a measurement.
{"series": "Vacancies, alone or with a guest, diffusing along the Σ5 (310)[001] symmetric tilt boundary of MgO (rock salt)", "what_changes": "the moving element or its charge", "about": "These values are gathered from the members' own records, and the series may have further members that aren't given here. A pair of members is compared in the methods that have both. The methods disagree on it if two put it in opposite orders, each by more than any stated margin, and it's otherwise too close to tell if one is within that margin. Signs are counted likewise. A percentage is null where the mean size is within the margin. Agreement between methods doesn't show that they're right.", "quantities": [{"quantity": "migration barrier in the easiest direction, in eV", "methods_and_checks": ["r²SCAN forms and saddles in the DFT code, from a learned potential's search, with the other methods as single points on those structures, scaled to their own lattices. They're at 0 K, with one defect in a small periodic cell. Each migration barrier counts from the lowest state in its own cell, so a boundary that binds the mover can have a higher one than the crystal and still carry more. A migration barrier leaves out the cost of forming the defect. A charged cell has no correction for its images. No antisites were sought. DD-PBE0 is a dielectric-dependent hybrid, whose share of exact exchange, 0.333, is one over r²SCAN's electronic permittivity of the host. This sort missed its lab check, of migration barriers in oxides. The mean error of r²SCAN was 2.69 eV for 6 measured activation energies, none in HfO₂ (75% of their size, with all of ours too low). Differences between movers in one oxide were off by 2.33 eV, or 166% of their measured size. A measured one can include the cost of forming the defect, which a migration barrier doesn't."], "members": [{"member": "the O vacancy, at charge +2", "r²SCAN": 1.55, "HSE06": 1.53, "DD-PBE0": 1.58, "PBEsol": 1.49}, {"member": "the O vacancy, at charge 0", "note": "For the O vacancy, at the boundary: the final single point at its highest point along [001] is magnetic, which lowers it by 0.09 eV in r²SCAN, and it wasn't relaxed in that state.", "r²SCAN": 2.96, "HSE06": 3.03, "DD-PBE0": 3.17, "PBEsol": 2.65}], "agreement": {"margin": 0.05, "all methods": {"on_each_member's_sign": {"agree": 2, "disagree": 0}, "on_each_pair's_order": {"agree": 1, "disagree": 0}}, "HSE06 against r²SCAN": {"on_each_member's_sign": {"agree": 2, "disagree": 0}, "on_each_pair's_order": {"agree": 1, "disagree": 0}, "mean_difference": 0.025, "mean_absolute_difference_as_percent_of_the_mean_size": 2.0, "mean_absolute_difference_in_changes_between_members_as_percent_of_their_mean_size": 6.4}, "DD-PBE0 against r²SCAN": {"on_each_member's_sign": {"agree": 2, "disagree": 0}, "on_each_pair's_order": {"agree": 1, "disagree": 0}, "mean_difference": 0.12, "mean_absolute_difference_as_percent_of_the_mean_size": 5.3, "mean_absolute_difference_in_changes_between_members_as_percent_of_their_mean_size": 12.8}, "PBEsol against r²SCAN": {"on_each_member's_sign": {"agree": 2, "disagree": 0}, "on_each_pair's_order": {"agree": 1, "disagree": 0}, "mean_difference": -0.185, "mean_absolute_difference_as_percent_of_the_mean_size": 8.2, "mean_absolute_difference_in_changes_between_members_as_percent_of_their_mean_size": 17.7}}}, {"quantity": "migration barrier in the easiest direction less the perfect crystal's, in eV", "methods_and_checks": ["r²SCAN forms and saddles in the DFT code, from a learned potential's search, with the other methods as single points on those structures, scaled to their own lattices. They're at 0 K, with one defect in a small periodic cell. Each migration barrier counts from the lowest state in its own cell, so a boundary that binds the mover can have a higher one than the crystal and still carry more. A migration barrier leaves out the cost of forming the defect. A charged cell has no correction for its images. No antisites were sought. DD-PBE0 is a dielectric-dependent hybrid, whose share of exact exchange, 0.333, is one over r²SCAN's electronic permittivity of the host. This sort missed its lab check, of migration barriers in oxides. The mean error of r²SCAN was 2.69 eV for 6 measured activation energies, none in HfO₂ (75% of their size, with all of ours too low). Differences between movers in one oxide were off by 2.33 eV, or 166% of their measured size. A measured one can include the cost of forming the defect, which a migration barrier doesn't."], "members": [{"member": "the O vacancy, at charge +2", "r²SCAN": -0.67, "HSE06": -0.64, "DD-PBE0": -0.64, "PBEsol": -0.59}, {"member": "the O vacancy, at charge 0", "note": "For the O vacancy, at the boundary: the final single point at its highest point along [001] is magnetic, which lowers it by 0.09 eV in r²SCAN, and it wasn't relaxed in that state. For the O vacancy, in the perfect crystal: the final single point at its highest point in any direction is magnetic, which lowers it by 0.16 eV in r²SCAN, and it wasn't relaxed in that state.", "r²SCAN": -1.71, "HSE06": -1.72, "DD-PBE0": -1.78, "PBEsol": -1.59}], "agreement": {"margin": 0.05, "all methods": {"on_each_member's_sign": {"agree": 2, "disagree": 0}, "on_each_pair's_order": {"agree": 1, "disagree": 0}}, "HSE06 against r²SCAN": {"on_each_member's_sign": {"agree": 2, "disagree": 0}, "on_each_pair's_order": {"agree": 1, "disagree": 0}, "mean_difference": 0.01, "mean_absolute_difference_as_percent_of_the_mean_size": 1.7, "mean_absolute_difference_in_changes_between_members_as_percent_of_their_mean_size": 3.8}, "DD-PBE0 against r²SCAN": {"on_each_member's_sign": {"agree": 2, "disagree": 0}, "on_each_pair's_order": {"agree": 1, "disagree": 0}, "mean_difference": -0.02, "mean_absolute_difference_as_percent_of_the_mean_size": 4.2, "mean_absolute_difference_in_changes_between_members_as_percent_of_their_mean_size": 9.6}, "PBEsol against r²SCAN": {"on_each_member's_sign": {"agree": 2, "disagree": 0}, "on_each_pair's_order": {"agree": 1, "disagree": 0}, "mean_difference": 0.1, "mean_absolute_difference_as_percent_of_the_mean_size": 8.4, "mean_absolute_difference_in_changes_between_members_as_percent_of_their_mean_size": 3.8}}}]}